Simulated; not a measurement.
{"formula": "SrGe2S5", "space_group": "Fd-3m", "property": "effective masses", "method": {"name": "r²SCAN+rVV10 without spin–orbit coupling or phonons, as the bare bands' conductivity masses, averaged over each edge's carriers at 300 K", "program": "The DFT code and BoltzTraP2 26.3.1", "known_error": "In our tests against HSE06 with spin–orbit coupling, r²SCAN's mean masses were 8% off for the electrons of 12 semiconductors and 13% off for the holes of nine, which were mostly too light."}, "notes": ["The distance to the next band is the least at one k-point, among the states within 0.1 eV of the edge.", "The remaining notes are on the crystal's structure and ground state.", "The gap in r²SCAN+rVV10 is typically 20 to 30% too narrow, by our tests."], "structure": {"origin_choice": 2, "cell": {"a": 14.666}, "sites": [["Sr", "16c", 0, 0, 0], ["Ge", "32e", 0.2903, 0.2903, 0.2903], ["S", "32e", 0.2059, 0.2059, 0.2059], ["S", "48f", 0.4472, 0.125, 0.125]], "relaxed_in": "r²SCAN+rVV10", "starting_structure": "a guess, made by putting other elements into another crystal's structure, and relaxing or resizing it with learned potentials"}, "values": {"electron_mass_mₑ": 1.1, "electron_density_of_states_mass_mₑ": 3.0, "effective_density_of_conduction_states_at_300_K_per_cm3": 1.3e+20, "conduction_bottom_at": "L", "distance_to_the_next_conduction_band_eV": 0.02, "hole_mass_mₑ": 0.99, "hole_density_of_states_mass_mₑ": 3.0, "effective_density_of_valence_states_at_300_K_per_cm3": 1.3e+20, "valence_top_at": "L", "distance_to_the_next_valence_band_eV": 0.0}, "ground_state": {"method": "r²SCAN+rVV10", "program": "dft", "energy_above_hull_meV_per_atom": 3, "magnetic_order": "none"}, "run_times": {"this_property": ["r²SCAN+rVV10 single point with band energies, 6 runs (32 atoms, 16 k-points): from 10 s (bands at 8 k-points) to 3.0 min (bands at 320 k-points) on 16 vCPUs (AMD EPYC), summing to 6.8 min.", "BoltzTraP2, band interpolation and Boltzmann transport (32 atoms, 14 bands, 182 irreducible k-points): 4 s on 4 vCPUs (Intel Xeon).", "Together these used 1.8 vCPU-hours."]}}